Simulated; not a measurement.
{"formula": "TiCu7Al5", "space_group": "Imm2", "property": "orbital make-up of the electronic states", "method": {"name": "r²SCAN, with Löwdin's projections of the states", "program": "our DFT code", "known_error": "In our tests on 61 crystals, our DFT code and VASP agreed within 0.05 eV on a centre and 1 point on a share nine times in ten, but another choice of orbitals often changes a share by 10 to 60% of itself, and typically moves a centre by 0.1 eV, or by 0.3 for an early metal's d and 0.7 for a metal's p."}, "notes": ["Our DFT code projects the states on free atoms' orbitals, made orthogonal by Löwdin's method, and our own script averages over energy, so counts and shares are approximate.", "A shell's centre is the mean energy of the middle 80% of its filled states, over all its element's atoms, and its marks are the means around their 10% and 90% points. Its count includes its share of the bonds, so a formally empty shell has one too.", "Energies are from the Fermi level, and states are counted down to −12 eV, or −17 for Ti 3d and Al 3p. A shell may have gaps between its marks, so its centre is a mean and needn't be a level. Weight in a distant band can pull a mark far out, and the centre too.", "Densities of states are of both spins, and are converged to about 5%, except beside narrow peaks and in dips. Those at the Fermi level are averaged over about 0.1 eV, so beside a steep edge they take in its tail.", "The rest of the states lies in shells that aren't named, such as most elements' outer s, or in no orbital, as between the atoms. Most metals' empty p shells aren't projected on, so their neighbours' counts and shares take in part of that weight."], "values": {"filled_shells": {"Ti 3d": {"electrons_per_atom": 3.0, "centre_eV": -1.41, "lower_mark_eV": -4.6, "upper_mark_eV": -0.2}, "Cu 3d": {"electrons_per_atom": 9.7, "centre_eV": -3.64, "lower_mark_eV": -5.0, "upper_mark_eV": -2.3}, "Al 3p": {"electrons_per_atom": 2.5, "centre_eV": -3.9, "lower_mark_eV": -8.1, "upper_mark_eV": -0.7}}, "states_at_the_fermi_level_per_eV_per_atom": 0.31, "mean_states_per_eV_per_atom_in_ranges_from_the_fermi_level": {"−1.5 to 0 eV": 0.45, "−0.3 to 0 eV": 0.32, "0 to 0.3 eV": 0.3, "0 to 1.5 eV": 0.37}, "shares_at_the_fermi_level_percent": {"Ti 3d": 36, "Al 3p": 29, "Cu 3d": 16, "the rest": 20}, "states_at_the_fermi_level_per_eV_per_atom_of_its_element": {"Ti 3d": 1.47, "Cu 3d": 0.09, "Al 3p": 0.23}}, "structure": {"cell": {"a": 4.876, "b": 8.389, "c": 8.428}, "sites": [["Ti", "2a", 0, 0, 0], ["Cu", "2b", 0, 0.5, 0.2976], ["Cu", "4d", 0, 0.2726, 0.5002], ["Cu", "8e", 0.2493, 0.2526, 0.7532], ["Al", "2a", 0, 0, 0.3465], ["Al", "2a", 0, 0, 0.6658], ["Al", "2b", 0, 0.5, 0.687], ["Al", "4d", 0, 0.34, 0.0069]], "relaxed_in": "r²SCAN", "starting_structure": "a guess, made by putting other elements into another crystal's structure, and relaxing or resizing it with learned potentials"}, "ground_state": {"method": "r²SCAN", "program": "our DFT code", "energy_above_hull_meV_per_atom": 33, "magnetic_order": "none"}, "notes_on_the_results": {"notes": ["Within 1.5 eV of the Fermi level the density of states, per eV and atom and averaged over about 0.1 eV, is highest (0.56) at −1.30 eV. Within 1.5 eV of the Fermi level it is lowest (0.29) at +0.15 eV."]}, "run_times": {"this_property": ["Our DFT code, r²SCAN single point with density of states (13 atoms, 9×9×9 k-mesh, 16×16×16 k-mesh for the density of states): 91 s on 16 vCPUs (AMD EPYC)."]}}